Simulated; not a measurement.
{"formula": "La2AlSn2", "space_group": "Immm", "property": "Bader charges", "method": {"name": "r²SCAN, with Bader's analysis of the density", "program": "our DFT code", "known_error": "In our tests on over 100 crystals, our DFT code's and VASP's mean charges of an element differed by 0.01 e in the median, and by about 0.3 e at most, in perchlorates, where our DFT code's match a calculation with all the electrons."}, "notes": ["A Bader charge is not an oxidation state: in a salt it's usually smaller, and in an alloy it also counts how the atoms share the space.", "Our own script averages the atoms' charges, and gives any maximum of the density on a bond between two like atoms of a non-metal or metalloid to those atoms.", "Electrons between the atoms, as in an electride, count as an atom's unless the density has a maximum there.", "The values leave out spin–orbit coupling."], "caution": "The crystal's structure or ground state is in some doubt; see the notes after the results.", "structure": {"cell": {"a": 4.492, "b": 6.621, "c": 9.706}, "sites": [["La", "4i", 0, 0, 0.2901], ["Al", "2b", 0, 0.5, 0.5], ["Sn", "4g", 0, 0.2698, 0]], "relaxed_in": "r²SCAN", "starting_structure": "a guess, made by putting other elements into a structure that a learned potential had relaxed, and scaling its cell"}, "values": {"mean_charges_e": {"La": 1.33, "Al": 0.14, "Sn": -1.4}, "mean_basin_volumes_Å3": {"La": 25.9, "Al": 23.0, "Sn": 34.8}}, "ground_state": {"method": "r²SCAN", "program": "our DFT code", "energy_above_hull_meV_per_atom": 69, "magnetic_order": "ferromagnetic"}, "notes_on_the_results": {"notes": ["The remaining notes are on the crystal's structure and ground state.", "DFT often gives a metal weak moments that the real one lacks, so this one's may not be real."]}, "run_times": {"this_property": ["Our DFT code, r²SCAN single point with Bader charges (5 atoms, 648 k-points, spin-polarised): 54 s on 4 vCPUs (AMD EPYC)."]}}